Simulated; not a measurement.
{"property": "binding of a point defect to a dislocation", "host": "W", "host_structure": "bcc", "dislocation": "1/2⟨111⟩ screw dislocation", "burgers_vector": "1/2⟨111⟩, 2.73 Å long", "line": "⟨111⟩", "defect": "interstitial N", "series": ["Interstitials at the 1/2⟨111⟩ screw dislocation in W, by defect", "Interstitial N at the dislocations of W, by dislocation", "Interstitial N at the 1/2⟨111⟩ screw dislocation in bcc elements, by host"], "definition": "The defect's energy in the perfect crystal less that at its best place found at the core, each over the same cell without it, so that a positive value means attraction. The defect is defined by the atoms added and removed, and may take any shape.", "cell": "A periodic cell of 693 atoms, 8.2 Å long along the line, has two straight dislocations of opposite sign. Each lies 24 Å from the nearest other, and the cell was strained to cancel its mean normal stresses across the line, which leaves shear stresses of up to 0.2 GPa. One dislocation takes the defect.", "method": "Plane-wave PAW DFT in our DFT code, at 0 K, with no vibrations or spin–orbit coupling. Every run has a cutoff of 330 eV (the middle of its fade, and below the program's default for many elements), with our DFT code's larger frozen core for W, and Gaussian smearing of 0.25 eV. PBEsol relaxed the structures, at its own lattice. The values in r²SCAN and RPBE are single points on those, scaled to each one's own volume. Each supercell's energy follows our DFT code's search for lower electronic states, magnetic ones included. The reference is a perfect supercell of 216 atoms with the same length along the line. Forces are under 0.02 eV/Å, with the atoms over 11 Å across the line from the defect held, on a 1×1×2 k-mesh that is shifted by a quarter step. Half-shifted meshes of 2×2×8 and 3×3×8 in the two cells, run from the same moments with no new search, change PBEsol's binding by -0.10 eV, which is added to each method's value. They also decide between places within 0.08 eV.", "search": "At the core the learned potential PET-MAD made 80 relaxations, from unlike hollows and other places and from random leaps. DFT relaxed 4 structures: the lowest of those. The perfect crystal was searched likewise, with 1 in DFT.", "known_errors": "This kind of calculation narrowly missed its check against measurements. r²SCAN gave 9 of 13 bindings within a factor of 1.5 (median error 18%), while H in Al, N in Fe, O in Ta and Ag in Al were 36 to 70% too weak. Differences between like cases had 13 of 16 signs right, but a median error of 53%, where 50% was allowed. That covers only the hosts Al, Fe, Ni, Cu, Ag, Ta and W. In a test with embedded-atom potentials, this cell bound a vacancy 0% more strongly in W and 6% more strongly in Fe than a cell over twice as wide. In 5 DFT repeats, a line at least half as long again changed the binding by 0.015 eV (3%) on average. In 11 random cases, a search twice as wide and from another seed changed none by over 0.03 eV (3%). On nine bindings in Al, Cu, Mo and W, eight of them in smaller cells, r²SCAN in VASP differed by 0.012 eV (2%) on average, and by at most 0.035 eV (9%). On 27 in Al, Nb and Ta it differed by 0.029 eV (4%) on average, and most for Fe, whose moments differed too: by 0.12 eV (14%) in Ta, and by 0.23 eV in Nb, where our DFT code found no binding. In 58 tests of r²SCAN, PBEsol and RPBE on small cells, these settings gave forces within 0.5% of those at 600 eV with the default cores.", "binding_energy_eV": {"PBEsol": 1.81, "r²SCAN": 1.74, "RPBE": 1.66}, "agreement": "All find attraction. They span 0.15 eV, or 9% of their mean size.", "by_place": {"about": "PBEsol's binding at each unlike place that it relaxed, on the relaxations' mesh, plus the finer meshes' change of the best place's binding. So the other rows can be 0.1 eV off.", "columns": ["x from the core's middle (Å)", "y", "the clean site's volume (% over the crystal's)", "nearest atoms", "binding (eV)"], "rows": [[1.3, 0.7, 2.8, "6 W at 2.10–2.16 Å", 1.81], [1.3, 1.6, 2.4, "5 W at 2.01–2.07 Å", 1.57], [0.0, 3.7, 1.3, "6 W at 2.01–2.17 Å", 1.51]]}, "structures_in_PBEsol": {"about": "Of the main states. Atoms are given in Å from the guest, with z along the line, and at the core y normal to {110}. The crystal's nearest neighbours are 2.73 Å apart. An interstitial's clean site is the six nearest atoms of the clean cell. A Löwdin charge depends on its basis, and suits only a comparison of the two places.", "clean_core": {"atoms_unlike_the_crystal's_by_common_neighbour_analysis_in_2.73_ang_of_line": {"other": 3}}, "at_the_core": {"ang_from_the_core's_middle": 1.5, "clean_site's_Voronoi_volume_percent_over_the_crystal's": 2.8, "nearest_atoms": "6 W at 2.10–2.16 Å", "host_atoms_that_moved_over_0.3_bonds": 0, "Lowdin_charge_e": -0.65, "moment_added_to_the_cell_muB": 0.0, "atoms": ["N 0.00 0.00 0.00", "W -0.01 -1.67 -1.26", "W -1.45 0.82 1.28", "W 1.37 0.84 1.37", "W 1.40 0.75 -1.41", "W -1.35 0.78 -1.49", "W 0.01 -1.55 1.51", "W 0.00 3.05 -0.07", "W 2.64 -1.53 0.06", "W -2.66 -1.54 0.01", "W 2.60 3.01 0.55", "W 3.91 0.75 -0.58", "W -0.01 3.02 2.66", "W 1.30 -3.76 0.66", "W -2.61 3.01 -0.65", "W 2.61 -1.52 -2.67", "W -1.31 -3.80 -0.51", "W -3.94 0.76 0.53", "W -2.62 -1.51 -2.72", "W -2.62 -1.51 2.74"]}, "in_the_perfect_crystal": {"nearest_atoms": "6 W at 1.92–2.19 Å", "host_atoms_that_moved_over_0.3_bonds": 0, "Lowdin_charge_e": -0.62, "moment_added_to_the_cell_muB": 0.0, "atoms": ["N 0.00 0.00 0.00", "W -0.79 1.36 -1.11", "W 0.78 -1.36 1.11", "W 0.63 -1.10 -1.76", "W -0.64 1.10 1.76", "W 1.90 1.09 0.00", "W -1.90 -1.09 0.00", "W 1.94 1.10 2.74", "W 1.93 1.13 -2.74", "W -1.94 -1.10 -2.74", "W -1.93 -1.13 2.74", "W -0.64 -3.37 -0.88", "W 3.24 -1.14 -0.88", "W 0.63 3.37 0.88", "W -3.24 1.14 0.88", "W 0.65 3.40 -1.86", "W -0.65 -3.40 1.86", "W -0.65 1.13 -3.71", "W 1.97 -3.40 0.02", "W 3.27 -1.14 1.86", "W 0.65 -1.13 3.71", "W -1.97 3.40 -0.02", "W -3.27 1.14 -1.86"]}}, "run_times": ["PBEsol relaxation of the host alone in the dipole's cell, with a search for lower electronic states, in our DFT code (693 atoms): 180 s on one H200.", "a search of a defect's sites and shapes, with the learned potential PET-MAD, 2 runs (216 to 693 atoms): 322 to 371 s each on 16 vCPUs (AMD EPYC, Intel Xeon).", "PBEsol relaxation of the defect in the dipole's cell, with a search for lower electronic states, in our DFT code, 4 runs (694 atoms): 177 to 187 s each on one H100.", "PBEsol single point of the host alone in the dipole's cell, on a finer mesh, in our DFT code (693 atoms): 131 s on one H100.", "PBEsol single point of the defect in the dipole's cell, on a finer mesh, in our DFT code (694 atoms): 159 s on one H100.", "r²SCAN single point of the defect in the dipole's cell, with a search for lower electronic states, in our DFT code (694 atoms): 260 s on one H200.", "r²SCAN single point of the host alone in the dipole's cell, with a search for lower electronic states, in our DFT code (693 atoms): 254 s on one H200.", "RPBE single point of the defect in the dipole's cell, with a search for lower electronic states, in our DFT code (694 atoms): 147 s on one H100.", "RPBE single point of the host alone in the dipole's cell, with a search for lower electronic states, in our DFT code (693 atoms): 140 s on one H200.", "PBEsol relaxation of the host alone in the perfect supercell, with a search for lower electronic states, in our DFT code (216 atoms): 1,036 s on 8 vCPUs (AMD EPYC).", "PBEsol relaxation of the defect in the perfect supercell, with a search for lower electronic states, in our DFT code (217 atoms): 1,351 s on 8 vCPUs (AMD EPYC).", "PBEsol single point of the host alone in the perfect supercell, on a finer mesh, in our DFT code (216 atoms): 25 s on one H200.", "PBEsol single point of the defect in the perfect supercell, on a finer mesh, in our DFT code (217 atoms): 26 s on one H200.", "r²SCAN single point of the defect in the perfect supercell, with a search for lower electronic states, in our DFT code (217 atoms): 2,166 s on 8 vCPUs (AMD EPYC).", "r²SCAN single point of the host alone in the perfect supercell, with a search for lower electronic states, in our DFT code (216 atoms): 1,299 s on 8 vCPUs (AMD EPYC).", "RPBE single point of the defect in the perfect supercell, with a search for lower electronic states, in our DFT code (217 atoms): 1,318 s on 8 vCPUs (AMD EPYC).", "RPBE single point of the host alone in the perfect supercell, with a search for lower electronic states, in our DFT code (216 atoms): 767 s on 8 vCPUs (AMD EPYC)."]}